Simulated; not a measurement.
{"reaction": "TiBr4 + SiH(CH3)3 → TiHBr3 + SiBr(CH3)3", "what": "Exchange of ligands in the gas: Br on Ti changes places with H on the Si of SiH(CH3)3.", "about": "One reaction of two uncharged molecules in the gas. The first is a precursor for atomic layer or chemical vapour deposition, a fragment of one or the product of its earlier exchanges, and the other a co-reactant, etchant, by-product or radical that it may meet. Such reactions run where doses overlap, and are only analogues of those on a surface. The reaction was listed by rule, so the same pair may react faster in another way, and its molecules may never have been made. Each is taken as a monomer, though some, such as BH3 and many of Al's, dimerise. Formulas show which atoms are joined, and no multiple bonds.", "method": {"program": "PySCF 2.15.1, in Gaussian basis sets with density fitting. Elements beyond Kr have scalar-relativistic core potentials, and lighter ones no relativity.", "search": "The learned potential OrbMol-v2 searched each molecule's shapes, conformers and spins. It sought the path from random guesses with the bonds half made, and by drawing the free molecules together, and followed each saddle down on both sides. Isomers of one complex are taken to interconvert freely.", "structures": "The lowest few forms of each molecule and the lowest path's saddles were relaxed in ωB97X-D3(BJ), in def2-TZVP with def2-SVP on C and H. So were that path's intermediates, and the reactants' complex and the deepest one where the potential binds them by over 34 kJ/mol, in one whole spin. That functional also gave the harmonic vibrations (by finite differences), the dipoles, the Mayer bond orders and the Hirshfeld charges, whose free atoms are spherical, spin-restricted Hartree–Fock ones.", "energies": "Single points on those structures in def2-TZVPD, with no counterpoise correction. ωB97M-V is the main method, and each molecule has the spin that is lowest in it. Open shells are unrestricted, and so is a singlet saddle, pair's complex or molecule with a partly filled d shell, where ωB97X-D3(BJ) finds that lower. Those states were tested for stability only in that functional, from which the others start. The d⁰ molecules of Cr, Ru and Os were tested too, unless a doubt says otherwise, but are taken as open shells only where all four functionals prefer that by 8 kJ/mol or more, since exact exchange favours it. Other singlet molecules are restricted and untested. r²SCAN has no exact exchange, and usually puts barriers too low. Spin–orbit coupling is left out, but for the levels of free O, OH and halogen atoms, which are from separate first-order PBE0 runs in our DFT code.", "CCSD(T)": "On restricted Hartree–Fock orbitals with a frozen core, in def2-TZVPP, plus MP2's change on going to def2-QZVPP. It isn't extrapolated to a complete basis. Transition metals' outer s and p shells, and the d shells of Ga to Br and In to I, are correlated in these valence bases with no counterpoise correction, which overbinds their saddles and complexes (by up to 26 kJ/mol, or 39%, in a few tests in MP2).", "thermal_terms": "Ideal gases at 1 bar, of rigid rotors with unscaled harmonic vibrations, each in one conformer. The entropy of modes under about 100 cm⁻¹ is damped by Grimme's formula. All the methods share these terms.", "rates": "Transition-state theory from the free reactants over each saddle, with Eckart's tunnelling. That is in series with their meeting, as hard spheres 5 Å across, and with the products' parting, by detailed balance with such a meeting (or for a single product, with its falling apart at kT/h). They're forward rates, in the limit of high pressure, with any complex in a steady state. An error of 10 kJ/mol changes one eightfold at 300 °C. The shared entropies' error can be tenfold too, and isn't in the spread."}, "known_errors": ["Against measurements on small molecules, ωB97M-V missed three of our five marks. Its reaction enthalpies are off by 7 kJ/mol on average (8%) in 27 cases with no transition metal, which passed, and by 20 (24%) in 14 with one, which missed. Its 16 rates of abstraction are off threefold on average, which passed. Its 12 other rates are off twentyfold, and their changes between like cases by 106%, which missed. The worst are its only two of transition metals: Ti(NMe2)4 with NH3 is ten million times too slow, for no known reason, and Fe(CO)4 with H2, which changes spin, 20,000 times too fast. Its 20 activation energies are off by 7 kJ/mol (42%), which missed. In that order CCSD(T), which lacks that Ti case, is off by 6%, 16%, elevenfold, eightfold and 21%. Four more cases have no calculated rate. Nearly all the rates are of silanes and germanes, and none is of Mo, W, Ru, Rh or Ir, nor of an exchange between centres, a silylation, an addition to an oxo or a transfer of O.", "In 47 random cases with a rate, most of them small, a separate search from other random starts gave one over ten times higher in 1 (2%), by 300,000 times, and over ten times lower in 2.", "DFT refines only the potential's lowest saddle for a stage, unless that fails. "], "molecules": {"TiBr4": {"spin": "singlet", "reacting_bonds": ["Ti–Br 2.30 Å, order 1.24"], "dipole_D": 0.0, "symmetry_number": 12}, "SiH(CH3)3": {"spin": "singlet", "reacting_bonds": ["Si–H 1.49 Å, order 0.94"], "charges_e": ["Si +0.36"], "dipole_D": 0.64, "symmetry_number": 3}, "TiHBr3": {"spin": "singlet", "reacting_bonds": ["Ti–H 1.65 Å, order 0.97"], "dipole_D": 0.13, "symmetry_number": 3}, "SiBr(CH3)3": {"spin": "singlet", "reacting_bonds": ["Si–Br 2.24 Å, order 1.06"], "charges_e": ["Si +0.37"], "dipole_D": 2.55, "symmetry_number": 3}}, "reaction_enthalpy_at_298_K_kJ_mol": {"ωB97M-V": 49.3, "PW6B95-D3(BJ)": 68.3, "PBE0-D3(BJ)": 65.9, "r²SCAN-D4": 76.8, "CCSD(T)": 69.3, "range": "27.5 kJ/mol, 42% of their mean size", "signs": "agree"}, "of_which_zero_point_kJ_mol": -3.7, "reaction_entropy_at_298_K_J_mol_K": 19.6, "ωB97M-V_reaction_free_energy_at_1_bar_kJ_mol": {"100 °C": 41.6, "200 °C": 39.0, "300 °C": 36.2, "400 °C": 33.3}, "paths": [{"whole_spin": "singlet", "tries": 128, "path": "The lowest found. A lower one may exist.", "stages": [{"saddle_between": "the reactants' complex and the products' complex, by descents in DFT", "imaginary_mode_cm-1": "148i", "enthalpy_over_the_free_reactants_at_298_K_kJ_mol": {"ωB97M-V": 89.9, "PW6B95-D3(BJ)": 83.9, "PBE0-D3(BJ)": 79.4, "r²SCAN-D4": 93.5, "range": "14.1 kJ/mol, 16% of their mean size", "signs": "agree"}, "of_which_zero_point_kJ_mol": 3.5, "entropy_at_298_K_J_mol_K": -165.3, "parting": ["Ti–Br 2.50 Å, order 0.77", "Si–H 1.73 Å, order 0.32"], "forming": ["Ti–H 1.69 Å, order 0.59", "Si–Br 2.60 Å, order 0.50"], "other_bonds_between_the_two": ["Ti–Si 3.09 Å, order 0.23"], "charge_on_the_first_reactants_atoms_e": -0.14, "structure_Å": "Ti 0.00 0.00 0.00; Br -0.50 2.21 -0.47; Br -2.14 -0.52 1.18; Br 1.51 -0.52 -1.74; Br 1.36 -0.25 1.87; C -0.12 -3.39 0.39; H -0.24 -4.48 0.27; H 0.80 -3.08 -0.11; H -0.03 -3.18 1.47; Si -1.65 -2.59 -0.30; H -0.79 -1.21 -0.88; C -3.15 -3.37 0.50; H -3.22 -4.41 0.13; H -3.07 -3.39 1.59; H -4.08 -2.85 0.22; C -1.93 -2.77 -2.15; H -2.31 -3.78 -2.37; H -1.00 -2.59 -2.71; H -2.68 -2.04 -2.49"}]}], "rates": {"°C": [100, 200, 300, 400], "log10_rate_constant_cm3_per_molecule_and_s": {"ωB97M-V": [-27.7, -25.0, -23.1, -21.8], "PW6B95-D3(BJ)": [-26.9, -24.3, -22.6, -21.4], "PBE0-D3(BJ)": [-26.3, -23.8, -22.2, -21.0], "r²SCAN-D4": [-28.2, -25.4, -23.5, -22.1], "range": [1.9, 1.6, 1.3, 1.1]}, "ωB97M-V_log10_chance_per_collision": [-18.2, -15.5, -13.7, -12.4], "ωB97M-V_limited_at_300_°C_by": "a saddle", "ωB97M-V_tunnelling_factor_at_the_highest_saddle": [1.0, 1.0, 1.0, 1.0]}, "run_times": ["search over shapes, conformers and spins, with the learned potential OrbMol-v2, 4 runs (5 to 14 atoms): 17 to 24 s each on 4 vCPUs (AMD EPYC, Intel Xeon).", "ωB97X-D3(BJ) relaxations and vibrations, and single points in four functionals, in PySCF, 3 runs (5 to 14 atoms): 195 to 581 s each on 8 vCPUs (AMD EPYC).", "ωB97X-D3(BJ) relaxations and vibrations, and single points in four functionals, in PySCF (14 atoms): 213 s on 4 vCPUs (AMD EPYC).", "search for a reaction's path, with the learned potential OrbMol-v2, 2 runs (19 atoms): 454 to 556 s each on 16 vCPUs (AMD EPYC).", "ωB97X-D3(BJ) saddle search and vibrations, and single points in four functionals, in PySCF (19 atoms): 5,974 s on 16 vCPUs (AMD EPYC).", "CCSD(T) in a triple-zeta basis, and MP2 in that and a quadruple-zeta one, in PySCF, 3 runs (5 to 14 atoms): 428 to 996 s each on 16 vCPUs (AMD EPYC).", "CCSD(T) in a triple-zeta basis, and MP2 in that and a quadruple-zeta one, in PySCF (14 atoms): 525 s on 8 vCPUs (Intel Xeon)."]}